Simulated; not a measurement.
{"material": "R-3m RbHoO₂(0001) on Pn-3m SiC₂N₄(110)", "family": "junctions of semiconductors and insulators", "design": {"substrate": "SiC2N4", "film": "RbHoO2", "fit": 1}, "method": "One abrupt interface between two stoichiometric slabs in vacuum, at 0 K, with the film strained to the substrate. Indices are on the axes of each space group's standard setting. Each crystal was relaxed beforehand in r²SCAN+rVV10 in VASP. The learned potential PET-MAD ranked its faces and endings, and with D3 chose the arrangement, and but for magnetic metals and some other magnets set the film's thinning and inner displacements and each slab's far face, which DFT holds as they are. r²SCAN+rVV10 in our DFT code (PAW, 480 eV, dipole correction) relaxed up to 6 Å on each side of the interface, and the same atoms of each slab alone, for up to three pairs of endings. The values are those of the pair with the highest work of separation less the cost of its two cuts, which is the potential's less what the bare slabs gain in DFT. Band edges are those of the unstrained bulk crystals in HSE06, plus any spin–orbit shift from r²SCAN in VASP, lined up by the atoms' potentials in each slab's middle, and followed to the interface along any field there.", "check_against_measurements": {"summary": "The valence offsets were compared with published measurements on 103 pairs, whatever face was measured, and the conduction offsets on 40, many of them derived from measured gaps. They were 0.91 and 0.93 eV off (root mean square). Half of the valence offsets were within 0.38 eV, but 19 missed by over 1 eV, and the worst by 3.9 eV. Sorted afterwards, those with a face that is said to be made neutral by a partly filled plane, or with a warning of a field, did no better than predicting no change, and those with a gap of over 6 eV were about 1.2 eV off. The work and the dipole are unchecked. About a fifth of the library was added after this comparison: most of its magnets, ordered alloys and semimetals, every crystal of over 24 atoms, and those with Pr, Nd or a noble gas.", "properties": {"valence offset": {"bar": "missed, with a mean error in a change of 0.92 eV, against a bar of 0.35 and 1.76 for predicting no change", "least_change_taken_as_resolved": "0.95 eV"}, "conduction offset": {"bar": "missed, with a mean error in a change of 0.70 eV, against a bar of 0.35 and 1.42 for predicting no change", "least_change_taken_as_resolved": "0.95 eV"}}}, "known_limit": "Where our DFT code holds a lanthanide's 4f shell in the core, it uses pslibrary's PAW files with an added f projector. That projector was set by agreement with VASP, so a repeat in VASP isn't wholly independent.", "warnings": ["The 4f electrons of Ho are held in the core, as for a trivalent atom, by pslibrary's PAW files with an added f projector that was set by agreement with VASP.", "Nothing tests how far the two crystals would react in time, or whether this interface could be grown. Other faces, endings or oxygen contents can give very different values."], "caution": "Some of these results are doubtful; see the notes after them.", "substrate": {"formula": "SiC2N4", "space_group": "Pn-3m", "lattice_lengths_A": [6.639, 6.639, 6.639], "face": "(110)", "cells_in_the_ending": 1, "outer_planes_before_relaxing": "N, C at 1.0 Å, N at 2.0 Å (the cut goes through a plane of N₂, and leaves it partly filled, with N)", "on_the_relaxed_bare_face": "each element's outermost atom lies at a depth of 0.0 Å for N, 0.3 Å for C and 1.5 Å for Si", "hse06_gap_eV": 5.56, "r2scan_rvv10_gap_without_spin_orbit_coupling_eV": 4.79, "spin_orbit_coupling_included": false, "bare_ionisation_energy_eV": 8.27, "bare_electron_affinity_eV": 2.71}, "film": {"formula": "RbHoO2", "space_group": "R-3m", "lattice_lengths_A": [3.446, 3.446, 19.424], "face": "(0001)", "cells_in_the_ending": 2, "outer_planes_before_relaxing": "Rb, O₂ at 2.1 Å", "on_the_relaxed_bare_face": "each element's outermost atom lies at a depth of 0.0 Å for Rb, 1.7 Å for O and 2.9 Å for Ho", "note": "The lattice lengths are the unstrained crystal's, and the bare levels the strained film's.", "hse06_gap_eV": 5.06, "r2scan_rvv10_gap_without_spin_orbit_coupling_eV": 4.07, "spin_orbit_coupling_included": true, "bare_ionisation_energy_eV": 2.28, "bare_electron_affinity_eV": -2.78}, "fit": "12 cells of RbHoO₂(0001) on 2 of SiC₂N₄(110), with [11-20] along [001], in 124.7 Å² and 256 atoms; the film is strained by +4.9% and −3.6% in the plane and −0.2% along its normal", "values": {"valence_offset_eV": 1.57, "conduction_offset_eV": 1.07, "work_of_separation_J_per_m2": 0.23, "shortest_distance_across_A": 2.95, "interface_dipole_eV": -4.42, "alignment": "staggered (type II), with the lower conduction edge in SiC₂N₄ and the higher valence edge in RbHoO₂"}, "standard_errors": {"valence_offset_eV": 0.11, "conduction_offset_eV": 0.11, "interface_dipole_eV": 0.11}, "definitions": {"valence_offset_eV": "The film's valence edge less the substrate's.", "conduction_offset_eV": "The film's conduction edge less the substrate's.", "work_of_separation_J_per_m2": "The energy to part the interface into two relaxed slabs, with the film still strained.", "shortest_distance_across_A": "The shortest distance between an atom of the substrate and one of the film.", "interface_dipole_eV": "How far joining raises the film's levels against the substrate's, from where a common vacuum level puts them.", "standard_errors": "Rough allowances for tied endings, a field in a slab, charge in r²SCAN's bands or a semimetal's gap on the k-mesh. They aren't statistical, and leave out the method's own error."}, "search": ["the learned potential PET-MAD, with D3's dispersion, relaxed 32 placings, and has a work of separation of 0.40 J/m² for this one", "SiC₂N₄ ends, before relaxing and in one cell of its face, in N, C at 1.0 Å, N at 2.0 Å (the cut goes through a plane of N₂, and leaves it partly filled, with N)", "RbHoO₂(0001) is made neutral by a partly filled outer plane, and ends, before relaxing and in 2 cells of its face, in Rb, O₂ at 2.1 Å", "the potential has no spin, and was given Y in place of Ho"], "other_endings": [], "bonding": "shortest distance across 2.95 Å (Rb–N, the film's atom first); contacts within 1.17 times their covalent radii and 0.7 Å of both atoms' shortest: Rb–N 9.6 per nm² at 2.95–3.30 Å, Rb–C 0.8 per nm² at 3.34 Å, Rb–Si 0.8 per nm² at 3.56 Å", "structure": {"cell_A": [[6.639, 0.0, 0.0], [0.0, 18.779, 0.0], [0.0, 0.0, 53.76]], "symbols": "N C N Si Si C C N N N N N N C C N N Si Si C C N N N N N N C C N N Si Si C C N N N N N N C C N N Si Si C C N N N N N C N N C N Si Si C C N N N N N N C C N N Si Si C C N N N N N N C C N N Si Si C C N N N N N N C C N N Si Si C C N N N N N C N Rb O O Ho Ho O O Rb Rb O O Ho Ho O O Rb Rb O O Ho Ho O O Rb Rb O O Ho Ho O O Rb Rb O O Ho Ho O O Rb Rb O O Ho Ho O O Rb Rb O O Ho Ho O O Rb Rb O O Ho Ho O O Rb Rb O O Ho Ho O O Rb Rb O O Ho Ho O O Rb Rb O O Ho Ho O O Rb Rb O O Ho Ho O O Rb Rb O O Ho Ho O O Rb Rb O O Ho Ho O O Rb Rb O O Ho Ho O O Rb Rb O O Ho Ho O O Rb Rb O O Ho Ho O O Rb Rb O O Ho Ho O O Rb", "substrate_atoms": 112, "positions_from_the_learned_potential_A": [[1.83, 4.97, 6.75], [1.46, 5.06, 7.86], [1.13, 5.14, 9.09], [6.59, 5.15, 10.19], [3.69, 0.44, 10.72], [4.73, 7.36, 10.32], [5.07, 2.67, 10.09], [3.88, 8.24, 10.57], [5.46, 6.46, 10.11], [4.66, 1.5, 9.97], [5.55, 3.74, 10.16], [2.43, 1.0, 11.62], [0.52, 5.23, 11.78], [1.7, 0.45, 12.45], [1.46, 4.98, 12.51], [0.97, 0.0, 13.25], [2.35, 4.69, 13.25], [0.0, 0.0, 14.62], [3.32, 4.69, 14.62], [4.98, 2.35, 14.62], [4.98, 7.04, 14.62], [4.29, 3.33, 14.62], [5.67, 1.37, 14.62], [4.29, 6.06, 14.62], [5.67, 8.02, 14.62], [2.35, 4.69, 15.99], [0.97, 0.0, 15.99], [1.66, 4.69, 16.97], [1.66, 0.0, 16.97], [0.97, 4.69, 17.95], [2.35, 0.0, 17.95], [0.0, 4.69, 19.32], [3.32, 0.0, 19.32], [4.98, 7.04, 19.32], [4.98, 2.35, 19.32], [4.29, 8.02, 19.32], [5.67, 6.06, 19.32], [4.29, 1.37, 19.32], [5.67, 3.33, 19.32], [2.31, 18.77, 20.66], [0.99, 4.69, 20.72], [1.92, 0.08, 21.79], [1.96, 4.38, 21.32], [1.55, 0.15, 22.94], [2.93, 3.96, 21.98], [0.18, 0.24, 23.91], [4.22, 4.82, 22.54], [5.63, 2.77, 23.32], [4.98, 7.35, 22.85], [5.44, 4.0, 23.28], [5.87, 1.61, 23.39], [4.18, 6.46, 22.51], [5.69, 8.25, 23.14], [0.57, 0.34, 25.52], [1.67, 0.93, 25.84], [2.1, 8.08, 26.38], [1.83, 14.36, 6.75], [1.46, 14.45, 7.86], [1.13, 14.53, 9.09], [6.59, 14.54, 10.19], [3.69, 9.83, 10.72], [4.73, 16.75, 10.32], [5.07, 12.06, 10.09], [3.88, 17.63, 10.57], [5.46, 15.85, 10.11], [4.66, 10.89, 9.97], [5.55, 13.13, 10.16], [2.43, 10.39, 11.62], [0.52, 14.62, 11.78], [1.7, 9.84, 12.45], [1.46, 14.37, 12.51], [0.97, 9.39, 13.25], [2.35, 14.08, 13.25], [0.0, 9.39, 14.62], [3.32, 14.08, 14.62], [4.98, 11.74, 14.62], [4.98, 16.43, 14.62], [4.29, 12.72, 14.62], [5.67, 10.76, 14.62], [4.29, 15.45, 14.62], [5.67, 17.41, 14.62], [2.35, 14.08, 15.99], [0.97, 9.39, 15.99], [1.66, 14.08, 16.97], [1.66, 9.39, 16.97], [0.97, 14.08, 17.95], [2.35, 9.39, 17.95], [0.0, 14.08, 19.32], [3.32, 9.39, 19.32], [4.98, 16.43, 19.32], [4.98, 11.74, 19.32], [4.29, 17.41, 19.32], [5.67, 15.45, 19.32], [4.29, 10.76, 19.32], [5.67, 12.72, 19.32], [2.34, 9.38, 20.69], [1.01, 14.11, 20.72], [1.83, 9.56, 21.76], [1.96, 14.57, 21.28], [1.37, 9.75, 22.87], [2.9, 15.12, 21.89], [6.63, 9.57, 23.8], [4.22, 14.38, 22.54], [4.99, 11.84, 23.08], [5.55, 16.52, 23.39], [4.27, 12.74, 22.61], [5.59, 10.94, 23.54], [5.38, 15.3, 23.25], [5.79, 17.67, 23.58], [0.27, 9.41, 25.43], [1.23, 8.71, 25.89], [2.68, 1.43, 26.17], [4.98, 17.2, 47.01], [4.98, 15.35, 45.09], [3.32, 18.34, 45.19], [4.98, 0.74, 44.11], [3.32, 16.34, 43.94], [4.98, 17.43, 42.82], [3.32, 14.24, 42.88], [3.32, 18.51, 40.78], [4.98, 15.38, 40.78], [3.32, 16.41, 38.68], [4.98, 0.76, 38.68], [3.32, 14.34, 37.55], [4.98, 17.47, 37.55], [3.32, 18.52, 36.42], [4.98, 15.39, 36.42], [4.98, 0.78, 34.32], [3.32, 16.42, 34.32], [4.98, 17.55, 32.36], [3.33, 14.4, 32.31], [4.98, 15.41, 30.99], [3.32, 18.55, 31.15], [4.98, 0.9, 30.16], [3.29, 16.56, 30.07], [5.07, 0.66, 27.62], [4.98, 10.94, 47.01], [4.98, 9.09, 45.09], [3.32, 12.08, 45.19], [4.98, 13.25, 44.11], [3.32, 10.08, 43.94], [4.98, 11.17, 42.82], [3.32, 7.98, 42.88], [3.32, 12.25, 40.78], [4.98, 9.12, 40.78], [3.32, 10.15, 38.68], [4.98, 13.28, 38.68], [3.32, 8.08, 37.55], [4.98, 11.21, 37.55], [3.32, 12.26, 36.42], [4.98, 9.13, 36.42], [4.98, 13.29, 34.32], [3.32, 10.16, 34.32], [4.98, 11.21, 32.33], [3.32, 8.15, 32.31], [4.98, 9.2, 31.15], [3.33, 12.3, 31.09], [4.98, 13.36, 30.09], [3.32, 10.24, 29.98], [4.8, 8.98, 27.87], [4.98, 4.68, 47.01], [4.98, 2.83, 45.09], [3.32, 5.82, 45.19], [4.98, 6.99, 44.11], [3.32, 3.82, 43.94], [4.98, 4.91, 42.82], [3.32, 1.72, 42.88], [3.32, 5.99, 40.78], [4.98, 2.86, 40.78], [3.32, 3.89, 38.68], [4.98, 7.02, 38.68], [3.32, 1.82, 37.55], [4.98, 4.95, 37.55], [3.32, 6.0, 36.42], [4.98, 2.87, 36.42], [4.98, 7.04, 34.32], [3.32, 3.91, 34.32], [4.98, 5.03, 32.35], [3.3, 1.96, 32.31], [4.98, 2.91, 31.13], [3.32, 6.07, 31.16], [4.98, 7.08, 29.98], [3.34, 4.08, 29.97], [5.01, 4.86, 28.06], [1.66, 17.2, 47.01], [1.66, 15.35, 45.09], [0.0, 18.34, 45.19], [1.66, 0.74, 44.11], [0.0, 16.34, 43.94], [1.66, 17.43, 42.82], [0.0, 14.24, 42.88], [0.01, 18.51, 40.78], [1.67, 15.38, 40.78], [0.0, 16.41, 38.68], [1.66, 0.76, 38.68], [0.0, 14.34, 37.55], [1.66, 17.47, 37.55], [0.0, 18.52, 36.42], [1.66, 15.39, 36.42], [1.67, 0.78, 34.32], [0.01, 16.42, 34.32], [1.66, 17.55, 32.39], [6.64, 14.4, 32.32], [1.66, 15.38, 31.1], [0.01, 18.54, 31.15], [1.66, 0.81, 30.05], [0.05, 16.56, 30.06], [1.7, 17.27, 28.03], [1.66, 10.94, 47.01], [1.66, 9.09, 45.09], [0.0, 12.08, 45.19], [1.66, 13.25, 44.11], [0.0, 10.08, 43.94], [1.66, 11.17, 42.82], [0.0, 7.98, 42.88], [0.01, 12.25, 40.78], [1.67, 9.12, 40.78], [0.0, 10.15, 38.68], [1.66, 13.28, 38.68], [0.0, 8.08, 37.55], [1.66, 11.21, 37.55], [0.0, 12.26, 36.42], [1.66, 9.13, 36.42], [1.67, 13.29, 34.32], [0.01, 10.16, 34.32], [1.66, 11.23, 32.31], [6.63, 8.14, 32.31], [1.66, 9.16, 31.01], [6.62, 12.31, 31.11], [1.66, 13.34, 30.06], [6.63, 10.25, 29.99], [1.57, 11.56, 27.99], [1.66, 4.68, 47.01], [1.66, 2.83, 45.09], [0.0, 5.82, 45.19], [1.66, 6.99, 44.11], [0.0, 3.82, 43.94], [1.66, 4.91, 42.82], [0.0, 1.72, 42.88], [0.01, 5.99, 40.78], [1.67, 2.86, 40.78], [0.0, 3.89, 38.68], [1.66, 7.02, 38.68], [0.0, 1.82, 37.55], [1.66, 4.95, 37.55], [0.0, 6.0, 36.42], [1.66, 2.87, 36.42], [1.67, 7.04, 34.32], [0.01, 3.91, 34.32], [1.66, 5.02, 32.32], [0.03, 1.96, 32.31], [1.66, 2.87, 30.99], [0.0, 6.07, 31.15], [1.66, 7.08, 30.06], [6.64, 4.07, 29.96], [1.71, 5.46, 27.98]], "relaxed_positions_A": [[1.83, 4.97, 6.75], [1.46, 5.06, 7.86], [1.13, 5.14, 9.09], [6.59, 5.15, 10.19], [3.69, 0.44, 10.72], [4.73, 7.36, 10.32], [5.07, 2.67, 10.09], [3.88, 8.24, 10.57], [5.46, 6.46, 10.11], [4.66, 1.5, 9.97], [5.55, 3.74, 10.16], [2.43, 1.0, 11.62], [0.52, 5.23, 11.78], [1.7, 0.45, 12.45], [1.46, 4.98, 12.51], [0.97, 0.0, 13.25], [2.35, 4.69, 13.25], [0.0, 0.0, 14.62], [3.32, 4.69, 14.62], [4.98, 2.35, 14.62], [4.98, 7.04, 14.62], [4.29, 3.33, 14.62], [5.67, 1.37, 14.62], [4.29, 6.06, 14.62], [5.67, 8.02, 14.62], [2.35, 4.69, 15.99], [0.97, 0.0, 15.99], [1.66, 4.69, 16.97], [1.66, 0.0, 16.97], [0.97, 4.69, 17.95], [2.35, 0.0, 17.95], [0.0, 4.69, 19.32], [3.32, 0.0, 19.32], [4.98, 7.04, 19.32], [4.98, 2.35, 19.32], [4.29, 8.02, 19.32], [5.67, 6.06, 19.32], [4.29, 1.37, 19.32], [5.67, 3.33, 19.32], [2.29, 18.78, 20.62], [0.97, 4.69, 20.69], [1.85, -0.09, 21.74], [2.04, 4.73, 21.26], [1.4, -0.2, 22.85], [3.04, 4.77, 21.93], [0.27, 0.11, 24.09], [4.73, 4.82, 22.25], [5.43, 2.36, 23.36], [5.31, 7.4, 23.23], [5.09, 3.52, 23.29], [5.71, 1.18, 23.47], [5.02, 6.23, 23.18], [5.56, 8.57, 23.32], [0.99, 0.69, 25.48], [1.79, 1.68, 25.62], [2.57, 7.17, 25.7], [1.83, 14.36, 6.75], [1.46, 14.45, 7.86], [1.13, 14.53, 9.09], [6.59, 14.54, 10.19], [3.69, 9.83, 10.72], [4.73, 16.75, 10.32], [5.07, 12.06, 10.09], [3.88, 17.63, 10.57], [5.46, 15.85, 10.11], [4.66, 10.89, 9.97], [5.55, 13.13, 10.16], [2.43, 10.39, 11.62], [0.52, 14.62, 11.78], [1.7, 9.84, 12.45], [1.46, 14.37, 12.51], [0.97, 9.39, 13.25], [2.35, 14.08, 13.25], [0.0, 9.39, 14.62], [3.32, 14.08, 14.62], [4.98, 11.74, 14.62], [4.98, 16.43, 14.62], [4.29, 12.72, 14.62], [5.67, 10.76, 14.62], [4.29, 15.45, 14.62], [5.67, 17.41, 14.62], [2.35, 14.08, 15.99], [0.97, 9.39, 15.99], [1.66, 14.08, 16.97], [1.66, 9.39, 16.97], [0.97, 14.08, 17.95], [2.35, 9.39, 17.95], [0.0, 14.08, 19.32], [3.32, 9.39, 19.32], [4.98, 16.43, 19.32], [4.98, 11.74, 19.32], [4.29, 17.41, 19.32], [5.67, 15.45, 19.32], [4.29, 10.76, 19.32], [5.67, 12.72, 19.32], [2.32, 9.36, 20.65], [0.99, 14.07, 20.68], [1.79, 9.64, 21.7], [2.01, 14.17, 21.32], [1.26, 9.94, 22.74], [2.94, 14.26, 22.07], [6.8, 9.57, 24.0], [4.63, 14.24, 22.45], [5.46, 11.96, 23.97], [5.51, 16.53, 23.93], [4.82, 12.9, 23.55], [6.06, 11.04, 24.49], [4.84, 15.64, 23.47], [6.13, 17.43, 24.49], [0.87, 8.91, 25.36], [1.76, 7.99, 25.49], [2.53, 2.57, 25.82], [4.64, 16.95, 46.23], [4.64, 15.1, 44.31], [2.98, 18.1, 44.4], [4.64, 0.49, 43.33], [2.98, 16.1, 43.16], [4.64, 17.18, 42.04], [2.98, 14.0, 42.1], [2.99, 18.27, 40.0], [4.65, 15.14, 40.0], [2.99, 16.17, 37.9], [4.65, 0.52, 37.9], [2.99, 14.09, 36.77], [4.65, 17.22, 36.77], [2.99, 18.28, 35.64], [4.65, 15.15, 35.64], [4.65, 0.53, 33.54], [2.99, 16.18, 33.54], [4.65, 17.28, 31.51], [3.01, 14.14, 31.48], [4.65, 15.17, 30.21], [2.98, 18.3, 30.33], [4.65, 0.63, 29.35], [2.95, 16.29, 29.3], [4.82, 0.99, 26.83], [4.64, 10.69, 46.23], [4.64, 8.84, 44.31], [2.98, 11.84, 44.4], [4.64, 13.01, 43.33], [2.98, 9.84, 43.16], [4.64, 10.92, 42.04], [2.98, 7.74, 42.1], [2.99, 12.01, 40.0], [4.65, 8.88, 40.0], [2.99, 9.91, 37.9], [4.65, 13.04, 37.9], [2.99, 7.83, 36.77], [4.65, 10.96, 36.77], [2.99, 12.02, 35.64], [4.65, 8.89, 35.64], [4.65, 13.05, 33.54], [2.99, 9.92, 33.54], [4.65, 10.97, 31.51], [2.98, 7.89, 31.47], [4.65, 8.93, 30.37], [3.01, 12.02, 30.31], [4.66, 13.11, 29.34], [3.0, 10.0, 29.22], [4.71, 8.83, 27.1], [4.64, 4.43, 46.23], [4.64, 2.58, 44.31], [2.98, 5.58, 44.4], [4.64, 6.75, 43.33], [2.98, 3.58, 43.16], [4.64, 4.67, 42.04], [2.98, 1.48, 42.1], [2.99, 5.75, 40.0], [4.65, 2.62, 40.0], [2.99, 3.65, 37.9], [4.65, 6.78, 37.9], [2.99, 1.57, 36.77], [4.65, 4.7, 36.77], [2.99, 5.76, 35.64], [4.65, 2.63, 35.64], [4.65, 6.79, 33.54], [2.99, 3.66, 33.54], [4.64, 4.76, 31.5], [2.95, 1.67, 31.45], [4.63, 2.69, 30.31], [2.97, 5.81, 30.35], [4.64, 6.87, 29.23], [2.99, 3.82, 29.22], [4.4, 4.88, 27.11], [1.32, 16.95, 46.23], [1.32, 15.1, 44.31], [-0.34, 18.1, 44.4], [1.32, 0.49, 43.33], [-0.34, 16.1, 43.16], [1.32, 17.18, 42.04], [-0.34, 14.0, 42.1], [-0.33, 18.27, 40.0], [1.33, 15.14, 40.0], [-0.33, 16.17, 37.9], [1.33, 0.52, 37.9], [-0.33, 14.09, 36.77], [1.33, 17.22, 36.77], [-0.33, 18.28, 35.64], [1.33, 15.15, 35.64], [1.33, 0.53, 33.54], [-0.33, 16.18, 33.54], [1.33, 17.29, 31.54], [6.3, 14.14, 31.49], [1.33, 15.13, 30.31], [-0.33, 18.3, 30.34], [1.32, 0.55, 29.26], [-0.29, 16.3, 29.31], [1.31, 16.99, 27.2], [1.32, 10.69, 46.23], [1.32, 8.84, 44.31], [-0.34, 11.84, 44.4], [1.32, 13.01, 43.33], [-0.34, 9.84, 43.16], [1.32, 10.92, 42.04], [-0.34, 7.74, 42.1], [-0.33, 12.01, 40.0], [1.33, 8.88, 40.0], [-0.33, 9.91, 37.9], [1.33, 13.04, 37.9], [-0.33, 7.83, 36.77], [1.33, 10.96, 36.77], [-0.33, 12.02, 35.64], [1.33, 8.89, 35.64], [1.33, 13.05, 33.54], [-0.33, 9.92, 33.54], [1.34, 10.98, 31.48], [6.31, 7.88, 31.47], [1.33, 8.88, 30.21], [6.3, 12.02, 30.33], [1.33, 13.09, 29.31], [6.3, 10.01, 29.24], [1.25, 11.35, 27.19], [1.32, 4.43, 46.23], [1.32, 2.58, 44.31], [-0.34, 5.58, 44.4], [1.32, 6.75, 43.33], [-0.34, 3.58, 43.16], [1.32, 4.67, 42.04], [-0.34, 1.48, 42.1], [-0.33, 5.75, 40.0], [1.33, 2.62, 40.0], [-0.33, 3.65, 37.9], [1.33, 6.78, 37.9], [-0.33, 1.57, 36.77], [1.33, 4.7, 36.77], [-0.33, 5.76, 35.64], [1.33, 2.63, 35.64], [1.33, 6.79, 33.54], [-0.33, 3.66, 33.54], [1.31, 4.74, 31.47], [-0.32, 1.68, 31.46], [1.31, 2.63, 30.19], [-0.35, 5.8, 30.33], [1.31, 6.81, 29.27], [6.25, 3.79, 29.16], [1.18, 4.92, 27.16]], "largest_force_eV_per_A": 0.613}, "notes_on_the_results": {"warnings": ["The slab of SiC₂N₄ carries a field, by which its levels are put 0.74 eV higher at the interface than in its middle. The values are less sure for that.", "Alone, the slab of SiC₂N₄ has states deep in its gap, as a face that isn't fully reconstructed does. Its bare levels, the dipole and the work may therefore be far from a real surface's, and so may the line-up where the crystals hardly bond.", "Alone, the slab of RbHoO₂ has states deep in its gap, as a face that isn't fully reconstructed does. Its bare levels, the dipole and the work may therefore be far from a real surface's, and so may the line-up where the crystals hardly bond.", "The joined cell has next to no gap in r²SCAN, so the offsets depend on how the states there are filled.", "The joined cell has rearranged, moving an atom of N in SiC₂N₄ by 3.0 Å and an atom of Rb in RbHoO₂ by 2.6 Å, and another search could end elsewhere.", "The crystals have begun to react or mix, and the values include that. These atoms have lost at least half of their shortest bonds to their own crystal, and are bonded to the other: 1 Rb of RbHoO₂ (from O to N).", "Alone, the slab of SiC₂N₄ has rearranged, moving an atom of N by 3.1 Å. Its bare levels are that slab's, and the work is measured against it.", "Alone, the slab of RbHoO₂ has rearranged, moving an atom of Rb by 3.3 Å. Its bare levels are that slab's, and the work is measured against it.", "Relaxation hadn't settled in the joined cell (0.61 eV/Å)."]}, "run_times": ["structure search with the learned potential PET-MAD and D3 (256 atoms): 913 s on 16 vCPUs (AMD EPYC).", "r²SCAN+rVV10 potentials and edges of a bulk crystal in our DFT code, 2 runs (4 to 14 atoms): 5 s each on 16 vCPUs (AMD EPYC).", "HSE06 band edges of a bulk crystal in our DFT code (14 atoms): 7 s on 16 vCPUs (AMD EPYC).", "HSE06 band edges of a bulk crystal in our DFT code (4 atoms): 18 s on 16 vCPUs (AMD EPYC).", "r²SCAN+rVV10 relaxation of a slab in our DFT code, 4 runs (112 to 256 atoms): 539 to 4,128 s each on 16 vCPUs (Intel Xeon).", "r²SCAN+rVV10 single point of a slab in our DFT code, 3 runs (112 to 256 atoms): 83 to 1,204 s each on 16 vCPUs (Intel Xeon).", "r²SCAN+rVV10 relaxation of a slab in our DFT code (144 atoms): 2,264 s on 16 vCPUs (Intel Xeon)."]}